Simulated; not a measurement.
{"property": "how strain changes a point defect's energies", "host": "zinc-blende GaSb", "formula": "GaSb", "defect": "Sb on a site of Ga", "symbol": "Sb_Ga", "method": "Plane-wave PAW DFT, in a supercell of 256 sites with one k-point away from Γ, Gaussian smearing of 0.01 eV and no symmetry, at 0 K and without vibrations, dispersion or spin–orbit coupling. Each charge starts from its own lowest site, structure and spin, which a search of many sites, rebonded shapes and random moves had found in r²SCAN and HSE06, without strain. HSE06 relaxed the atoms to 0.005 eV/Å without strain, and to 0.01 at each strain of the series. DD-r²SCAN and r²SCAN each moved the atoms again, without strain. Each method has its own lattice and elastic constants, and its cutoff's middle is 390 eV in HSE06, 450 eV in DD-r²SCAN and 450 eV in r²SCAN. DD-r²SCAN is a dielectric-dependent global hybrid on r²SCAN, whose 6.5% of exact exchange is the inverse of r²SCAN's optical permittivity. Each relaxed cell was searched for lower electronic states, with an open shell's net spin held. A strained one starts from the unstrained structure and magnetic order, so another form may come lower under strain. Dipoles come from the stress less the perfect supercell's, averaged over the defect's own symmetry. Charged formation energies have Kumagai and Oba's correction, with r²SCAN's static permittivity and its slope in the strain. Their dipoles take the band edge's own slope, in place of the program's estimated offset.", "known_error": "Against measurements, and as a share of their mean size, HSE06 missed the volumes of 12 dopants in Si, Ge, GaAs and diamond by 20% on average, the pressure shifts of 16 levels in Si, Ge, GaAs and InP by 19%, and the traceless dipoles of 6 defects in Si and diamond by 26%, with every clear sign right. Most of those levels' shifts are largely the band's own. No other host was checked, and so no oxide or nitride.", "definitions": "Strain and stress are positive in tension. The conventional cell's a lies along x and its b in the plane of x and y, and tensors are listed as xx, yy, zz, yz, xz and xy. The elastic dipole is minus the formation energy's slope in the strain, with the atoms' chemical potentials fixed. The relaxation volume is that energy's slope in the pressure, where 1 Å³ is 6.24 meV/GPa. It's the crystal's change of volume at a fixed number of sites. An atom's listed neighbours are only its nearest, and may leave out bonds that are over about a tenth longer. A charged defect's values depend on where its electrons go, and have the Fermi level tied to the valence band's top unless they name the conduction band. Where a strain splits either edge, dipoles and slopes take its mean, while the series takes the highest valence state and the lowest conduction one. Under biaxial strain the crystal is a film on the named plane with a free face, and under uniaxial stress a bar along the named direction with free sides, both by linear elasticity.", "notes": [], "host_crystal": {"space_group": "F-43m", "a_b_c_Å": {"HSE06": [6.141, 6.141, 6.141], "DD-r²SCAN": [6.122, 6.122, 6.122], "r²SCAN": [6.132, 6.132, 6.132]}, "volume_per_atom_Å3": {"HSE06": 28.94, "DD-r²SCAN": 28.68, "r²SCAN": 28.82}, "bulk_modulus_GPa": {"HSE06": 54, "DD-r²SCAN": 55, "r²SCAN": 54}, "elastic_constants_in_HSE06_GPa": {"C11": 87, "C12": 37, "C44": 44}, "band_gap_eV": {"HSE06": 0.73, "DD-r²SCAN": 0.73, "r²SCAN": 0.42}, "gap_under_pressure_meV_per_GPa": {"HSE06": 153.1, "DD-r²SCAN": 145.1, "r²SCAN": 141.1}, "dipole_to_add_per_unit_charge_for_the_conduction_band_in_HSE06_eV": [8.2, 8.2, 8.2, 0.0, 0.0, 0.0]}, "states": [{"charge": 2, "net_spin_μB": 0, "structure_in_HSE06": {"point_group_within_0.04_Å": "-43m", "in_words": "One Sb has 4 Sb at 2.84 Å, and lies on a site of Ga, which in the perfect crystal has 4 neighbours at a mean 2.66 Å.", "nearest_atoms_Å": ["Sb 0.00 0.00 0.00", "Sb -1.64 1.64 1.64", "Sb -1.64 -1.64 -1.64", "Sb 1.64 1.64 -1.64", "Sb 1.64 -1.64 1.64"]}, "Bader_charges_and_volumes_in_HSE06": "Sb +0.00 e and 34.2 Å³; the perfect host's Ga +0.44 e and 20.6 Å³; the perfect host's Sb -0.44 e and 37.3 Å³", "elastic_dipole_eV": {"HSE06": [6.8, 6.8, 6.8, 0.0, 0.0, 0.0], "DD-r²SCAN": [7.3, 7.3, 7.3, 0.0, 0.0, 0.0], "r²SCAN": [7.3, 7.3, 7.3, 0.0, 0.0, 0.0]}, "relaxation_volume_Å3": {"HSE06": 20.2, "DD-r²SCAN": 21.1, "r²SCAN": 21.8}, "relaxation_volume_with_the_Fermi_level_at_the_conduction_band_Å3": {"HSE06": 69.3, "DD-r²SCAN": 67.6, "r²SCAN": 67.0}, "slopes_of_the_formation_energy": {"meV_per_%_of_biaxial_strain": {"(0 0 1)": {"HSE06": -78, "DD-r²SCAN": -83, "r²SCAN": -84}}, "meV_per_%_of_strain_under_uniaxial_stress": {"[1 1 0]": {"HSE06": -38, "DD-r²SCAN": -41, "r²SCAN": -41}}}}, {"charge": 1, "net_spin_μB": 1, "structure_in_HSE06": {"point_group_within_0.04_Å": "-43m", "in_words": "One Sb has 4 Sb at 2.89 Å, and lies on a site of Ga, which in the perfect crystal has 4 neighbours at a mean 2.66 Å. The largest moments, in μB, are 0.14 on Sb, 0.14 on Sb, 0.14 on Sb and 0.14 on Sb.", "nearest_atoms_Å": ["Sb 0.00 0.00 0.00", "Sb -1.67 1.67 1.67", "Sb -1.67 -1.67 -1.67", "Sb 1.67 1.67 -1.67", "Sb 1.67 -1.67 1.67"]}, "Bader_charges_and_volumes_in_HSE06": "Sb +0.11 e and 34.3 Å³", "elastic_dipole_eV": {"HSE06": [7.1, 7.1, 7.1, 0.0, 0.0, 0.0], "DD-r²SCAN": [7.6, 7.6, 7.6, 0.0, 0.0, 0.0], "r²SCAN": [7.5, 7.5, 7.5, 0.0, 0.0, 0.0]}, "relaxation_volume_Å3": {"HSE06": 21.2, "DD-r²SCAN": 22.0, "r²SCAN": 22.6}, "relaxation_volume_with_the_Fermi_level_at_the_conduction_band_Å3": {"HSE06": 45.8, "DD-r²SCAN": 45.2, "r²SCAN": 45.2}, "slopes_of_the_formation_energy": {"meV_per_%_of_biaxial_strain": {"(0 0 1)": {"HSE06": -82, "DD-r²SCAN": -87, "r²SCAN": -87}}, "meV_per_%_of_strain_under_uniaxial_stress": {"[1 1 0]": {"HSE06": -40, "DD-r²SCAN": -42, "r²SCAN": -42}}}}, {"charge": 0, "net_spin_μB": 0, "structure_in_HSE06": {"point_group_within_0.04_Å": "-43m", "in_words": "One Sb has 4 Sb at 2.93 Å, and lies on a site of Ga, which in the perfect crystal has 4 neighbours at a mean 2.66 Å.", "nearest_atoms_Å": ["Sb 0.00 0.00 0.00", "Sb -1.69 1.69 1.69", "Sb -1.69 -1.69 -1.69", "Sb 1.69 1.69 -1.69", "Sb 1.69 -1.69 1.69"]}, "Bader_charges_and_volumes_in_HSE06": "Sb +0.20 e and 34.1 Å³", "elastic_dipole_eV": {"HSE06": [8.1, 8.1, 8.1, 0.0, 0.0, 0.0], "DD-r²SCAN": [8.5, 8.5, 8.5, 0.0, 0.0, 0.0], "r²SCAN": [8.5, 8.5, 8.5, 0.0, 0.0, 0.0]}, "relaxation_volume_Å3": {"HSE06": 24.1, "DD-r²SCAN": 24.8, "r²SCAN": 25.5}, "slopes_of_the_formation_energy": {"meV_per_%_of_biaxial_strain": {"(0 0 1)": {"HSE06": -93, "DD-r²SCAN": -98, "r²SCAN": -98}}, "meV_per_%_of_strain_under_uniaxial_stress": {"[1 1 0]": {"HSE06": -45, "DD-r²SCAN": -48, "r²SCAN": -48}}}}], "levels": [{"transition": "(+2/+1)", "above_the_valence_band_eV": {"HSE06": 0.35, "DD-r²SCAN": 0.26, "r²SCAN": 0.11}, "growth_of_its_distance_from_the_valence_band_meV_per_GPa": {"HSE06": 6, "DD-r²SCAN": 6, "r²SCAN": 5}, "growth_of_its_distance_from_the_conduction_band_meV_per_GPa": {"HSE06": 147, "DD-r²SCAN": 139, "r²SCAN": 136}}, {"transition": "(+1/0)", "above_the_valence_band_eV": {"HSE06": 0.63, "DD-r²SCAN": 0.58, "r²SCAN": 0.41}, "growth_of_its_distance_from_the_valence_band_meV_per_GPa": {"HSE06": 18, "DD-r²SCAN": 17, "r²SCAN": 18}, "growth_of_its_distance_from_the_conduction_band_meV_per_GPa": {"HSE06": 135, "DD-r²SCAN": 128, "r²SCAN": 123}}], "agreement_of_the_methods": "Each of the defect's volumes and slopes has 3 methods. Of the 15 that aren't close to zero, they agree on every sign, and their range is a median 6% of the largest size. They agree on the order of the charges' volumes.", "series_in_HSE06": {"hydrostatic_pressure": {"volume_change_%": [-1.5, 0.0, 1.5], "pressure_GPa": [0.83, 0.0, -0.77], "band_gap_eV": [0.858, 0.734, 0.612], "charge_+2": {"change_in_formation_energy_meV": [104, 0, -98], "the_same_at_the_conduction_band_meV": [351, 0, -343], "mean_distance_from_Sb_to_its_4_nearest_Sb_Å": [2.826, 2.838, 2.849]}, "charge_+1": {"change_in_formation_energy_meV": [108, 0, -104], "the_same_at_the_conduction_band_meV": [232, 0, -227], "mean_distance_from_Sb_to_its_4_nearest_Sb_Å": [2.879, 2.89, 2.902]}, "charge_0": {"change_in_formation_energy_meV": [122, 0, -120], "mean_distance_from_Sb_to_its_4_nearest_Sb_Å": [2.917, 2.928, 2.938]}, "(+2/+1)_above_the_valence_band_eV": [0.356, 0.351, 0.345], "(+1/0)_above_the_valence_band_eV": [0.648, 0.634, 0.619], "notes": ["At +1.5%, (+1/0) lies in the conduction band, so the charge 0 isn't stable in the gap there, though the supercell holds it."]}, "biaxial_strain_on_(0 0 1)": {"strain_%": [-2.0, -1.0, 0.0, 1.0, 2.0], "stress_GPa": [-2.0, -0.96, 0.0, 0.9, 1.73], "volume_change_per_unit_strain": 1.16, "band_gap_eV": [0.836, 0.788, 0.734, 0.565, 0.399], "rise_of_the_valence_top_beyond_its_mean_slope_meV": [84, 40, 0, 73, 143], "what_spin–orbit_coupling_would_add_to_that_rise_meV": [4, 1, 0, -33, -59], "charge_+2": {"change_in_formation_energy_meV": [320, 157, 0, 68, 128], "the_same_at_the_conduction_band_meV": [524, 264, 0, -271, -543], "mean_distance_from_Sb_to_its_4_nearest_Sb_Å": [2.821, 2.829, 2.838, 2.847, 2.855]}, "charge_+1": {"change_in_formation_energy_meV": [237, 120, 0, -11, -29], "the_same_at_the_conduction_band_meV": [339, 173, 0, -180, -365], "mean_distance_from_Sb_to_its_4_nearest_Sb_Å": [2.873, 2.881, 2.89, 2.899, 2.908]}, "charge_0": {"change_in_formation_energy_meV": [164, 88, 0, -98, -205], "mean_distance_from_Sb_to_its_4_nearest_Sb_Å": [2.912, 2.92, 2.928, 2.935, 2.943]}, "(+2/+1)_above_the_valence_band_eV": [0.268, 0.313, 0.351, 0.272, 0.194], "(+1/0)_above_the_valence_band_eV": [0.561, 0.603, 0.634, 0.547, 0.459], "notes": ["At +2%, (+1/0) lies in the conduction band, so the charge 0 isn't stable in the gap there, though the supercell holds it."]}, "uniaxial_stress_along_[1 1 0]": {"strain_%": [-1.0, 0.0, 1.0], "stress_GPa": [-0.93, 0.0, 0.88], "volume_change_per_unit_strain": 0.56, "band_gap_eV": [0.717, 0.734, 0.653], "rise_of_the_valence_top_beyond_its_mean_slope_meV": [61, 0, 34], "what_spin–orbit_coupling_would_add_to_that_rise_meV": [-27, 0, -6], "charge_+2": {"change_in_formation_energy_meV": [159, 0, 30], "the_same_at_the_conduction_band_meV": [124, 0, -133], "mean_distance_from_Sb_to_its_4_nearest_Sb_Å": [2.834, 2.838, 2.842]}, "charge_+1": {"change_in_formation_energy_meV": [96, 0, -11], "the_same_at_the_conduction_band_meV": [78, 0, -93], "mean_distance_from_Sb_to_its_4_nearest_Sb_Å": [2.886, 2.89, 2.894]}, "charge_0": {"change_in_formation_energy_meV": [35, 0, -57], "mean_distance_from_Sb_to_its_4_nearest_Sb_Å": [2.923, 2.928, 2.93]}, "(+2/+1)_above_the_valence_band_eV": [0.288, 0.351, 0.31], "(+1/0)_above_the_valence_band_eV": [0.574, 0.634, 0.588]}}, "run_times": ["HSE06 relaxation and search for lower states of the perfect supercell, in the DFT code (256 atoms): 101 s on one H100.", "HSE06 relaxation and search for lower states, in the DFT code, 3 runs (256 atoms): 105 to 193 s each on one H100.", "HSE06 relaxations and searches for lower states under strain of the perfect supercell, in the DFT code, 3 runs (256 atoms): 193 to 376 s each on one H100.", "HSE06 relaxations and searches for lower states under strain, in the DFT code, 3 runs (256 atoms): 769 to 845 s each on one H100.", "DD-r²SCAN relaxation and search for lower states of the perfect supercell, in the DFT code (256 atoms): 137 s on one H100.", "DD-r²SCAN relaxation and search for lower states, in the DFT code, 3 runs (256 atoms): 131 to 169 s each on one H100.", "r²SCAN relaxation and search for lower states of the perfect supercell, in the DFT code (256 atoms): 336 s on 32 vCPUs (Intel Xeon).", "r²SCAN relaxation and search for lower states, in the DFT code, 3 runs (256 atoms): 698 to 1,475 s each on 32 vCPUs (AMD EPYC 9755)."]}